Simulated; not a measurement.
{"reaction": "SiCl3(CH2CH2CH3) + Si(NH2)(OSiH3)3 → SiCl2(NH2)(CH2CH2CH3) + SiCl(OSiH3)3", "site": "Si(NH2)(OSiH3)3 stands for an amino group on oxide. The surface is silicon oxynitride.", "what": "Exchange. It breaks Si–Cl and Si–N, and makes Si–N and Si–Cl.", "about": "In area-selective deposition, unwanted growth often starts at a few sites or flaws of the surface that should stay bare. This is one first reaction at such a site, of a precursor, a fragment of one, an inhibitor, a co-reactant or a by-product. The second reactant is a small molecule that stands for one site of a surface, and its other groups only cap the bonds that would go on into the solid. It's free in the gas, so it lacks the solid's stiffness, crowding and neighbouring sites, and a cap that bends round and binds can set a value or a trend. Each molecule is taken as a monomer, though some dimerise, as many of Al's do. The entropies and rates are those of two free molecules, so they don't give a chance of sticking to a surface. The reaction was listed by rule, so the same pair may react faster in another way, and its molecules may never have been made. A complex may be held by a cap, and needn't be the lowest. Formulas show which atoms were joined at the start, and no multiple bonds.", "method": {"program": "PySCF 2.15.1, in Gaussian basis sets with density fitting. Elements beyond Kr have scalar-relativistic core potentials, and lighter ones no relativity.", "search": "The learned potential OrbMol-v2 searched each molecule's shapes, conformers and spins. It sought the path from random guesses with the bonds half made, and by drawing the free molecules together, and followed each saddle down on both sides. Isomers of one complex are taken to interconvert freely.", "structures": "The lowest few forms of each molecule and the lowest path's saddles were relaxed in ωB97X-D3(BJ), in def2-TZVP with def2-SVP on C and H. So were that path's intermediates, and the reactants' complex and the deepest one where the potential binds them by over 34 kJ/mol, in one whole spin. That functional also gave the harmonic vibrations (by finite differences), the dipoles, the Mayer bond orders and the Hirshfeld charges, whose free atoms are spherical, spin-restricted Hartree–Fock ones.", "energies": "Single points on those structures in def2-TZVPD, with no counterpoise correction. ωB97M-V is the main method, and each molecule has the spin that is lowest in it. Open shells are unrestricted, and so is a singlet saddle, pair's complex or molecule with a partly filled d shell, where ωB97X-D3(BJ) finds that lower. Those states were tested for stability only in that functional, from which the others start. The d⁰ molecules of Cr, Ru and Os were tested too, unless a doubt says otherwise, but are taken as open shells only where all four functionals prefer that by 8 kJ/mol or more, since exact exchange favours it. Other singlet molecules are restricted and untested. r²SCAN has no exact exchange, and usually puts barriers too low. Spin–orbit coupling is left out, but for the levels of free O, OH and halogen atoms, which are from separate first-order PBE0 runs in our DFT code.", "CCSD(T)": "On restricted Hartree–Fock orbitals with a frozen core, in def2-TZVPP, plus MP2's change on going to def2-QZVPP. It isn't extrapolated to a complete basis. Transition metals' outer s and p shells, and the d shells of Ga to Br and In to I, are correlated in these valence bases with no counterpoise correction, which overbinds their saddles and complexes (by up to 26 kJ/mol, or 39%, in a few tests in MP2).", "thermal_terms": "Ideal gases at 1 bar, of rigid rotors with unscaled harmonic vibrations, each in one conformer. The entropy of modes under about 100 cm⁻¹ is damped by Grimme's formula. All the methods share these terms.", "rates": "Transition-state theory from the free reactants over each saddle, with Eckart's tunnelling. That is in series with their meeting, as hard spheres 5 Å across, and with the products' parting, by detailed balance with such a meeting (or for a single product, with its falling apart at kT/h). They're forward rates, in the limit of high pressure, with any complex in a steady state. An error of 10 kJ/mol changes one eightfold at 300 °C. The shared entropies' error can be tenfold too, and isn't in the spread."}, "known_errors": ["Against measurements on small molecules, ωB97M-V missed three of our five marks. Its reaction enthalpies are off by 7 kJ/mol on average (8%) in 27 cases with no transition metal, which passed, and by 20 (24%) in 14 with one, which missed. Its 16 rates of abstraction are off threefold on average, which passed. Its 12 other rates are off twentyfold, and their changes between like cases by 106%, which missed. The worst are its only two of transition metals: Ti(NMe2)4 with NH3 is ten million times too slow, for no known reason, and Fe(CO)4 with H2, which changes spin, 20,000 times too fast. Its 20 activation energies are off by 7 kJ/mol (42%), which missed. In that order CCSD(T), which lacks that Ti case, is off by 6%, 16%, elevenfold, eightfold and 21%. Four more cases have no calculated rate. Nearly all the rates are of silanes and germanes, and none is of Mo, W, Ru, Rh or Ir, nor of an exchange between centres, a silylation, an addition to an oxo or a transfer of O.", "In 47 random cases with a rate, most of them small, a separate search from other random starts gave one over ten times higher in 1 (2%), by 300,000 times, and over ten times lower in 2.", "DFT refines only the potential's lowest saddle for a stage, unless that fails. ", "No site's model was checked against a measurement on a surface. So a small difference between two sites may be chance."], "molecules": {"SiCl3(CH2CH2CH3)": {"spin": "singlet", "reacting_bonds": ["Si–Cl 2.04 Å, order 1.20"], "charges_e": ["Si +0.36"], "dipole_D": 2.25, "symmetry_number": 1}, "Si(NH2)(OSiH3)3": {"spin": "singlet", "reacting_bonds": ["Si–N 1.70 Å, order 1.31"], "charges_e": ["Si +0.58"], "dipole_D": 1.16, "symmetry_number": 1}, "SiCl2(NH2)(CH2CH2CH3)": {"spin": "singlet", "reacting_bonds": ["Si–N 1.70 Å, order 1.28"], "charges_e": ["Si +0.40"], "dipole_D": 2.36, "symmetry_number": 1}, "SiCl(OSiH3)3": {"spin": "singlet", "reacting_bonds": ["Si–Cl 2.06 Å, order 1.12"], "charges_e": ["Si +0.57"], "dipole_D": 0.12, "symmetry_number": 3}}, "reaction_enthalpy_at_298_K_kJ_mol": {"ωB97M-V": -2.9, "PW6B95-D3(BJ)": -2.1, "PBE0-D3(BJ)": -2.1, "r²SCAN-D4": -3.0, "CCSD(T)": -4.0, "range": "1.9 kJ/mol, of values near zero", "signs": "agree"}, "of_which_zero_point_kJ_mol": -0.7, "reaction_entropy_at_298_K_J_mol_K": 6.3, "ωB97M-V_reaction_free_energy_at_1_bar_kJ_mol": {"100 °C": -4.9, "200 °C": -4.9, "300 °C": -4.9, "400 °C": -4.8}, "paths": [{"whole_spin": "singlet", "tries": 408, "path": "The lowest that one search found. A lower one may exist.", "another_search": "Those tries were in two searches, of which the other gave a path that DFT didn't confirm whole.", "stages": [{"imaginary_mode_cm-1": "76i", "enthalpy_over_the_free_reactants_at_298_K_kJ_mol": {"ωB97M-V": 40.5, "PW6B95-D3(BJ)": 35.6, "PBE0-D3(BJ)": 41.6, "r²SCAN-D4": 49.2, "range": "13.6 kJ/mol, 33% of their mean size", "signs": "agree"}, "of_which_zero_point_kJ_mol": 13.9, "entropy_at_298_K_J_mol_K": -243.4, "parting": ["Si–Cl 3.00 Å, order 0.20", "Si–N 1.84 Å, order 0.87"], "forming": ["Si–N 1.83 Å, order 0.94", "Si–Cl 3.04 Å, order 0.18"], "charge_on_the_first_reactants_atoms_e": -0.16, "structure_Å": "C 0.00 0.00 0.00; H 0.44 -0.55 -0.85; H -0.95 0.45 -0.34; H -0.24 -0.73 0.79; C 0.96 1.07 0.52; H 1.16 1.81 -0.27; H 0.48 1.63 1.35; C 2.29 0.46 1.00; H 2.11 -0.26 1.82; H 2.79 -0.08 0.18; Si 3.44 1.75 1.62; Cl 2.45 2.62 3.23; Cl 3.85 3.26 0.34; Cl 5.45 0.11 0.12; N 5.00 1.42 2.52; H 5.08 2.07 3.30; H 5.73 1.59 1.81; Si 5.33 -0.28 3.13; O 4.32 -1.39 2.59; Si 4.40 -2.60 1.43; H 5.80 -2.86 1.04; H 3.87 -3.80 2.14; H 3.52 -2.30 0.29; O 6.90 -0.55 2.96; Si 8.15 -0.47 1.87; H 8.02 -1.49 0.81; H 9.36 -0.75 2.68; H 8.25 0.91 1.33; O 4.98 -0.04 4.70; Si 3.86 -0.73 5.70; H 4.14 -2.18 5.87; H 2.50 -0.55 5.14; H 3.96 -0.04 7.01"}, {"saddle_between": "an intermediate that of the reacting bonds has only the old Si–N and the new Si–N and the products' complex, by descents on the potential, whose saddle is like this one", "imaginary_mode_cm-1": "107i", "enthalpy_over_the_free_reactants_at_298_K_kJ_mol": {"ωB97M-V": 39.3, "PW6B95-D3(BJ)": 35.7, "PBE0-D3(BJ)": 37.7, "r²SCAN-D4": 44.4, "range": "8.7 kJ/mol, 22% of their mean size", "signs": "agree"}, "of_which_zero_point_kJ_mol": 13.0, "entropy_at_298_K_J_mol_K": -246.2, "parting": ["Si–Cl 3.74 Å, order 0.03", "Si–N 1.87 Å, order 0.81"], "forming": ["Si–N 1.81 Å, order 0.97", "Si–Cl 2.67 Å, order 0.41"], "charge_on_the_first_reactants_atoms_e": -0.01, "structure_Å": "C 0.00 0.00 0.00; H -0.83 -0.31 -0.65; H 0.90 0.13 -0.63; H 0.20 -0.82 0.71; C -0.34 1.29 0.74; H -1.26 1.15 1.33; H -0.56 2.09 0.01; C 0.80 1.74 1.67; H 1.03 0.98 2.43; H 1.73 1.89 1.09; Si 0.44 3.31 2.54; Cl 0.41 4.91 1.30; Cl 2.44 1.31 4.99; Cl -1.30 3.25 3.58; N 1.68 3.72 3.79; H 1.68 4.74 3.93; H 1.44 3.23 4.66; Si 3.47 3.25 3.48; O 3.86 2.01 2.53; Si 4.24 0.40 2.67; H 5.03 0.12 3.89; H 3.03 -0.45 2.58; H 5.08 0.13 1.48; O 3.66 4.51 2.44; Si 4.27 4.57 0.91; H 3.45 3.72 0.00; H 5.68 4.11 0.88; H 4.19 5.97 0.45; O 4.34 3.64 4.77; Si 4.76 3.03 6.25; H 5.85 3.92 6.72; H 5.28 1.65 6.16; H 3.63 3.13 7.20"}], "lowest_complexes_found": [{"what": "the products' complex", "enthalpy_over_the_free_reactants_at_298_K_kJ_mol": {"ωB97M-V": -30.9, "PW6B95-D3(BJ)": -33.0, "PBE0-D3(BJ)": -30.6, "r²SCAN-D4": -27.2, "range": "5.8 kJ/mol, 19% of their mean size", "signs": "agree"}, "entropy_at_298_K_J_mol_K": -200.7, "parting": ["Si–Cl 5.14 Å, order 0.00", "Si–N 3.86 Å, order 0.00"], "forming": ["Si–N 1.70 Å, order 1.27", "Si–Cl 2.05 Å, order 1.12"], "charge_on_the_first_reactants_atoms_e": 0.01}, {"what": "the reactants' complex", "enthalpy_over_the_free_reactants_at_298_K_kJ_mol": {"ωB97M-V": -25.2, "PW6B95-D3(BJ)": -30.9, "PBE0-D3(BJ)": -25.1, "r²SCAN-D4": -22.1, "range": "8.8 kJ/mol, 34% of their mean size", "signs": "agree"}, "entropy_at_298_K_J_mol_K": -193.5, "parting": ["Si–Cl 2.04 Å, order 1.16", "Si–N 1.69 Å, order 1.32"], "forming": ["Si–N 3.79 Å, order 0.00", "Si–Cl 3.72 Å, order 0.03"], "charge_on_the_first_reactants_atoms_e": 0.07}]}], "rates": {"caution": "Some of these results are doubtful; see the notes after them.", "°C": [100, 200, 300, 400], "log10_rate_constant_cm3_per_molecule_and_s": {"ωB97M-V": [-25.1, -23.7, -22.8, -22.2], "PW6B95-D3(BJ)": [-24.5, -23.3, -22.5, -21.9], "PBE0-D3(BJ)": [-25.1, -23.8, -22.8, -22.2], "r²SCAN-D4": [-26.1, -24.6, -23.5, -22.7], "range": [1.6, 1.3, 1.0, 0.8]}, "ωB97M-V_log10_chance_per_collision": [-15.5, -14.2, -13.3, -12.7], "ωB97M-V_limited_at_300_°C_by": "a saddle", "ωB97M-V_tunnelling_factor_at_the_highest_saddle": [1.0, 1.0, 1.0, 1.0], "notes_on_the_results": {"caution": ["The other search's path has no rate, and may lie lower, so the real rate may be far higher than the one given."]}}, "doubts": ["Some of these results are doubtful; see the notes after them."], "notes_on_the_results": {"doubts": ["The other search's path has no rate, and may lie lower, so the real rate may be far higher than the one given."]}, "run_times": ["search over shapes, conformers and spins, with the learned potential OrbMol-v2, 4 runs (14 to 19 atoms): 45 to 65 s each on 4 vCPUs (AMD EPYC, Intel Xeon).", "ωB97X-D3(BJ) relaxations and vibrations, and single points in four functionals, in PySCF, 2 runs (14 to 16 atoms): 528 to 616 s each on 8 vCPUs (AMD EPYC).", "ωB97X-D3(BJ) relaxations and vibrations, and single points in four functionals, in PySCF, 2 runs (17 to 19 atoms): 846 to 1,183 s each on 16 vCPUs (AMD EPYC).", "search for a reaction's path, with the learned potential OrbMol-v2, 2 runs (33 atoms): 2,170 to 3,431 s each on 16 vCPUs (AMD EPYC).", "ωB97X-D3(BJ) saddle search and vibrations, and single points in four functionals, in PySCF, 4 runs (33 atoms): 4,958 to 17,295 s each on 32 vCPUs (AMD EPYC, Intel Xeon).", "ωB97X-D3(BJ) relaxation of a complex, its vibrations, and single points in four functionals, in PySCF, 4 runs (33 atoms): 7,075 to 10,989 s each on 32 vCPUs (AMD EPYC).", "ωB97X-D3(BJ) relaxation of a complex, in PySCF, 2 runs (33 atoms): 4,655 to 4,789 s each on 32 vCPUs (AMD EPYC).", "CCSD(T) in a triple-zeta basis, and MP2 in that and a quadruple-zeta one, in PySCF, 2 runs (14 to 16 atoms): 1,480 to 1,834 s each on 16 vCPUs (Intel Xeon).", "CCSD(T) in a triple-zeta basis, and MP2 in that and a quadruple-zeta one, in PySCF, 2 runs (17 to 19 atoms): 2,219 to 2,468 s each on 32 vCPUs (AMD EPYC)."]}